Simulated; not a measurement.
{"formula": "Y2Ru3Si5", "space_group": "P4/mnc", "property": "plasma frequency and Fermi velocity", "method": {"name": "r²SCAN", "program": "The DFT code and BoltzTraP2 26.3.1", "known_error": "In our tests on 28 metals, its plasma frequencies missed the measured ones by 13% in the median and were mostly too high, most of all in the magnets Fe and FeSn, at 1.7 and 2.6 times the measured."}, "notes": ["BoltzTraP2 interpolated the bands from 252 irreducible k-points. The sums over the Fermi surface are at 300 K, without spin–orbit coupling. The plasma frequency is Drude's, unscreened. All electrons are taken to have one mean free path λ, which isn't calculated. Correlations that make electrons heavier are left out."], "caution": "The crystal's structure or ground state is in some doubt; see the notes after the results.", "values": {"plasma_frequency_eV": 1.68, "rms_fermi_velocity_1e5_m_per_s": 2.87, "resistivity_times_mean_free_path_1e-16_ohm_m2": 52.5, "lowest_plasma_frequency_eV": 1.45, "highest_plasma_frequency_eV": 2.06, "resistivity_times_mean_free_path_along_best_axis_1e-16_ohm_m2": 36.9, "resistivity_times_mean_free_path_along_worst_axis_1e-16_ohm_m2": 66.7}, "structure": {"cell": {"a": 10.693, "c": 5.615}, "sites": [["Y", "8h", 0.0723, 0.2361, 0], ["Ru", "4d", 0, 0.5, 0.25], ["Ru", "8h", 0.3549, 0.625, 0], ["Si", "4e", 0, 0, 0.2586], ["Si", "8g", 0.1732, 0.6732, 0.25], ["Si", "8h", 0.1798, 0.4769, 0]], "relaxed_in": "r²SCAN", "starting_structure": "a guess, made by putting other elements into another crystal's structure, and relaxing or resizing it with learned potentials"}, "ground_state": {"method": "r²SCAN", "program": "dft", "energy_above_hull_meV_per_atom": 0, "magnetic_order": "none"}, "notes_on_the_results": {"notes": ["The plasma frequency is 1.45 eV in the ab plane and 2.06 along c, with a root mean square of 1.68. On their own k-mesh, these sums have 0.21 states per eV and atom at the Fermi level.", "The resistivity times λ is 66.7 × 10⁻¹⁶ Ω m² in the ab plane and 36.9 along c, with a harmonic mean of 52.5.", "The remaining notes are on the crystal's structure and ground state.", "Learned potentials relaxed some other structures of this formula and put them higher, and DFT didn't calculate them, so one may still be lower."]}, "run_times": {"this_property": ["r²SCAN single point with band energies, 7 runs (40 atoms, 72 k-points): from 29 s (bands at 21 k-points) to 3.3 min (bands at 320 k-points) on 16 vCPUs (Intel Xeon), summing to 13 min.", "BoltzTraP2, band interpolation and Boltzmann transport, 4 runs (40 atoms, 10 bands): from 3 s (21 irreducible k-points) to 4 s (252 irreducible k-points) on 4 vCPUs (AMD EPYC), summing to 13 s.", "Together these used 3.4 vCPU-hours."]}}